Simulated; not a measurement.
{"material": "Pm-3m RuAl(110) on R3m GeTe(11-20)", "family": "metals on semiconductors and insulators", "design": {"substrate": "GeTe", "film": "RuAl", "fit": 1}, "method": "One abrupt interface between two stoichiometric slabs in vacuum, at 0 K, with the film strained to the substrate. Indices are on the axes of each space group's standard setting. Each crystal was relaxed beforehand in r²SCAN+rVV10 in VASP. The learned potential PET-MAD ranked its faces and endings, and with D3 chose the arrangement, and but for magnetic metals and some other magnets set the film's thinning and inner displacements and each slab's far face, which DFT holds as they are. r²SCAN+rVV10 in our DFT code (PAW, 480 eV, dipole correction) relaxed up to 6 Å on each side of the interface, and the same atoms of each slab alone, for up to three pairs of endings. The values are those of the pair with the highest work of separation less the cost of its two cuts, which is the potential's less what the bare slabs gain in DFT. Band edges are those of the unstrained bulk crystals in HSE06, plus any spin–orbit shift, lined up by the atoms' potentials in each slab's middle, and followed to the interface along any field there. The spin–orbit shifts of GeTe are HSE06's own, on that build. They're how far the whole zone's edges move, against the mean potential, when the coupling is turned on.", "check_against_measurements": {"summary": "The barriers were compared with published measurements on 249 pairs, whatever face was measured and with a pair's two barriers related by its measured gap, and were 0.45 eV off for electrons and 0.53 for holes (root mean square), with the largest misses on wide gaps. Their differences between two substrates under one metal beat predicting none, though for electrons only narrowly without the gaps of over 5 eV, but those between two metals on one substrate didn't: they were 0.44 eV off against 0.38, though 70% of those measured at 0.2 eV or more had the right sign. The works were compared with those of 62 pairs, mostly from liquid drops on ceramics or glass and then raised by 28% (the median by which the solid metals' calculated surface energies exceed their liquids' measured surface tensions), and were 0.76 J/m² too high on average, most of all on nitrides, SiC and diamond, and their differences were worse than predicting none (1.04 against 0.54 J/m²). The dipole is unchecked. Where two metals' barriers were calculated to differ by 0.65 eV or more, the measured difference was typically a third of that, so a ranking of metals is the calculation's, and may not hold in real contacts. The 25 electron barriers that were calculated at 0.6 eV or less, with 1.5 eV or more for holes, were 0.5 eV too low on average. About a fifth of the library was added after this comparison: most of its magnets, ordered alloys and semimetals, every crystal of over 24 atoms, and those with Pr, Nd or a noble gas. Eleven electron barriers with those metals, seven of them Cr's, were then 0.77 eV off, or 0.43 without Cr on BN, which was 2.2 eV too low. Three more were stopped unfinished.", "properties": {"electron barrier": {"bar": "missed, with an error in a change of substrate of 0.63 eV, against a bar of 0.40 and 1.31 for predicting no change", "least_change_taken_as_resolved": "0.65 eV"}, "hole barrier": {"bar": "missed, with an error in a change of substrate of 0.80 eV, against a bar of 0.40 and 1.71 for predicting no change", "least_change_taken_as_resolved": "0.8 eV"}}, "failed": {"a barrier's change between two metals on one substrate": "an error of 0.44 eV, against a bar of 0.40 and 0.38 for predicting no change", "work of separation": "an error in a change of 1.04 J/m², against a bar of 0.45 and 0.54 for predicting no change"}}, "known_limit": "Against measurements of liquid metals on crystals with a gap, this method's works of separation did worse than predicting no change. They are those of ideal, clean faces, and can be many times the measured ones, above all on diamond, SiC and nitrides. Our DFT code often warns that a k-mesh, which is shifted off Γ, lacks the crystal's symmetry. For 107 bulk crystals with that warning, the HSE06 gaps were within 0.1 eV of VASP's. Its effect on the slabs is untested.", "warnings": ["Nothing tests how far the two crystals would react in time, or whether this interface could be grown. Other faces, endings or oxygen contents can give very different values."], "caution": "Some of these results are doubtful; see the notes after them.", "substrate": {"formula": "GeTe", "space_group": "R3m", "lattice_lengths_A": [4.177, 4.177, 10.751], "face": "(11-20)", "cells_in_the_ending": 1, "outer_planes_before_relaxing": "GeTe, GeTe at 2.1 Å", "on_the_relaxed_bare_face": "each element's outermost atom lies at a depth of 0.0 Å for Te and 0.2 Å for Ge", "hse06_gap_eV": 0.6, "r2scan_rvv10_gap_without_spin_orbit_coupling_eV": 0.55, "spin_orbit_coupling_included": true, "bare_ionisation_energy_eV": 4.68, "bare_electron_affinity_eV": 4.08}, "film": {"formula": "RuAl", "space_group": "Pm-3m", "lattice_lengths_A": [2.979, 2.979, 2.979], "face": "(110)", "cells_in_the_ending": 1, "outer_planes_before_relaxing": "RuAl, RuAl at 2.1 Å", "on_the_relaxed_bare_face": "each element's outermost atom lies at a depth of 0.0 Å for Ru and 0.0 Å for Al", "note": "The lattice lengths are the unstrained crystal's, and the bare levels the strained film's.", "bare_work_function_eV": 4.8}, "fit": "2 cells of RuAl(110) on 1 of GeTe(11-20), with [1-10] along [1-10-1], in 25.9 Å² and 46 atoms; the film is strained by +4.2% and −0.9% in the plane and −0.9% along its normal", "values": {"electron_barrier_eV": 0.5, "hole_barrier_eV": 0.1, "work_of_separation_J_per_m2": 2.57, "shortest_distance_across_A": 2.43, "interface_dipole_eV": 0.22}, "standard_errors": {}, "definitions": {"electron_barrier_eV": "The substrate's conduction edge less the Fermi level.", "hole_barrier_eV": "The Fermi level less the substrate's valence edge.", "work_of_separation_J_per_m2": "The energy to part the interface into two relaxed slabs, with the film still strained.", "shortest_distance_across_A": "The shortest distance between an atom of the substrate and one of the film.", "interface_dipole_eV": "How far joining raises the film's levels against the substrate's, from where a common vacuum level puts them."}, "search": ["the learned potential PET-MAD, with D3's dispersion, relaxed 32 placings, and has a work of separation of 2.74 J/m² for this one", "GeTe ends, before relaxing and in one cell of its face, in GeTe, GeTe at 2.1 Å", "RuAl ends, before relaxing and in one cell of its face, in RuAl, RuAl at 2.1 Å"], "other_endings": [], "bonding": "shortest distance across 2.43 Å (Ru–Ge, the film's atom first); contacts within 1.17 times their covalent radii and 0.7 Å of both atoms' shortest: Ru–Ge 7.7 per nm² at 2.43 Å, Ru–Te 7.7 per nm² at 2.61 Å", "structure": {"cell_A": [[4.32, 0.0, 0.0], [0.281, 6.002, 0.0], [0.0, 0.0, 48.0]], "symbols": "Ge Te Ge Te Ge Te Ge Te Ge Te Ge Te Ge Te Ge Te Ge Te Ge Te Ge Te Ru Al Ru Al Ru Al Ru Al Ru Al Ru Al Ru Al Ru Al Ru Al Ru Al Ru Al Ru Al", "substrate_atoms": 22, "positions_from_the_learned_potential_A": [[4.02, 0.07, 7.58], [4.1, 2.76, 7.31], [2.08, 2.94, 9.19], [2.08, 5.78, 9.39], [4.23, 0.08, 11.66], [4.14, 2.79, 11.58], [2.28, 2.99, 13.64], [2.13, 5.79, 13.64], [4.58, 5.99, 15.73], [4.15, 2.79, 15.73], [2.28, 2.99, 17.82], [2.13, 5.79, 17.82], [4.58, 5.99, 19.91], [4.15, 2.79, 19.91], [2.28, 2.99, 22.0], [2.13, 5.79, 22.0], [4.25, 0.04, 24.11], [4.2, 2.82, 24.03], [2.15, 3.01, 26.14], [2.1, 5.84, 26.31], [4.35, 5.91, 28.32], [4.23, 2.9, 28.03], [2.07, 4.41, 40.69], [4.3, 5.91, 40.67], [4.23, 4.41, 38.62], [2.14, 5.91, 38.65], [2.07, 4.41, 36.57], [4.3, 5.91, 36.55], [4.23, 4.41, 34.48], [2.14, 5.91, 34.49], [2.07, 4.42, 32.42], [4.3, 5.91, 32.4], [4.23, 4.39, 30.18], [2.14, 5.91, 30.41], [1.93, 1.41, 40.69], [4.16, 2.91, 40.67], [4.09, 1.41, 38.62], [2.0, 2.91, 38.65], [1.93, 1.41, 36.57], [4.16, 2.91, 36.55], [4.09, 1.41, 34.48], [2.0, 2.91, 34.49], [1.93, 1.41, 32.42], [4.16, 2.91, 32.41], [4.08, 1.42, 30.18], [2.0, 2.91, 30.44]], "relaxed_positions_A": [[4.02, 0.07, 7.58], [4.1, 2.76, 7.31], [2.08, 2.94, 9.19], [2.08, 5.78, 9.39], [4.23, 0.08, 11.66], [4.14, 2.79, 11.58], [2.28, 2.99, 13.64], [2.13, 5.79, 13.64], [4.58, 5.99, 15.73], [4.15, 2.79, 15.73], [2.28, 2.99, 17.82], [2.13, 5.79, 17.82], [4.58, 5.99, 19.91], [4.15, 2.79, 19.91], [2.28, 2.99, 22.0], [2.13, 5.79, 22.0], [4.26, 0.03, 24.08], [4.2, 2.81, 24.01], [2.18, 2.99, 26.12], [2.12, 5.83, 26.26], [4.3, 5.91, 28.27], [4.25, 2.9, 28.04], [2.08, 4.41, 40.66], [4.31, 5.91, 40.65], [4.24, 4.41, 38.59], [2.14, 5.91, 38.62], [2.08, 4.41, 36.55], [4.31, 5.91, 36.53], [4.24, 4.41, 34.46], [2.15, 5.91, 34.46], [2.08, 4.41, 32.39], [4.31, 5.91, 32.37], [4.23, 4.39, 30.17], [2.14, 5.91, 30.38], [1.93, 1.41, 40.66], [4.16, 2.91, 40.65], [4.1, 1.41, 38.59], [2.0, 2.91, 38.62], [1.94, 1.41, 36.55], [4.16, 2.91, 36.53], [4.1, 1.41, 34.46], [2.01, 2.91, 34.46], [1.94, 1.4, 32.39], [4.17, 2.91, 32.39], [4.09, 1.42, 30.17], [2.01, 2.91, 30.4]], "largest_force_eV_per_A": 0.024}, "notes_on_the_results": {"warnings": ["The comparison with measurements had no search of the whole zone, and took every spin–orbit shift from r²SCAN, so it doesn't test how the edges of GeTe are found here."]}, "run_times": ["structure search with the learned potential PET-MAD and D3 (46 atoms): 99 s on 16 vCPUs (AMD EPYC).", "r²SCAN+rVV10 potentials and edges of a bulk crystal in our DFT code (2 atoms): 11 s on 16 vCPUs (AMD EPYC).", "HSE06 band edges of a bulk crystal in our DFT code (2 atoms): 11 s on 16 vCPUs (AMD EPYC).", "r²SCAN+rVV10 relaxation of a slab in our DFT code, 3 runs (22 to 46 atoms): 18 to 83 s each on 16 vCPUs (AMD EPYC).", "r²SCAN+rVV10 single point of a slab in our DFT code, 3 runs (22 to 46 atoms): 26 to 89 s each on 16 vCPUs (AMD EPYC, Intel Xeon).", "HSE06 band edges of GeTe, at listed points and over the zone, in our DFT code (2 atoms): 11 s on 16 vCPUs (AMD EPYC).", "HSE06 band edges of GeTe over the zone, without and with spin–orbit coupling, each started from r²SCAN, in our DFT code (2 atoms): 110 s on 16 vCPUs (Intel Xeon)."]}